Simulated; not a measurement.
{"series": "The 180° wall on (010), with the tetragonal pattern kept and the polar layers shifted by half a cell, moving so that each oxygen stays within its own tetrahedron of cations, in crystals of the fluorite family on their own lattices", "what_changes": "the crystal", "about": "These values are gathered from the members' own records, and the series may have further members that aren't given here. A pair of members is compared in the methods that have both. The methods disagree on it if two put it in opposite orders, each by more than any stated margin, and it's otherwise too close to tell if one is within that margin. Signs are counted likewise. A percentage is null where the mean size is within the margin. Agreement between methods doesn't show that they're right.", "quantities": [{"quantity": "the wall's energy, in mJ/m²", "methods_and_checks": ["Plane-wave PAW DFT at 0 K in the DFT code. r²SCAN+rVV10, r²SCAN and PBEsol each have their own structures, and the LDA and HSE06 are single points on the first's, scaled to their own lattices. No directly measured wall energy was found to check these against."], "members": [{"member": "HfO₂", "r²SCAN+rVV10": 404.0, "r²SCAN": 377.2, "PBEsol": 373.7, "LDA": 404.4, "HSE06": 355.0}, {"member": "Hf₀.₅Zr₀.₅O₂ (ordered, in planes that alternate along a)", "r²SCAN+rVV10": 341.8, "r²SCAN": 317.8, "PBEsol": 319.7, "LDA": 344.2, "HSE06": 301.6}, {"member": "Hf₀.₅Zr₀.₅O₂ (ordered, in planes that alternate along b)", "note": "In r²SCAN+rVV10: The cell's two walls aren't alike, so the energy rests on their mean, while the step is one's.", "r²SCAN+rVV10": 344.2, "r²SCAN": 320.3, "PBEsol": 323.3, "LDA": 346.6, "HSE06": 306.9}, {"member": "Hf₀.₅Zr₀.₅O₂ (ordered, in planes that alternate along c)", "r²SCAN+rVV10": 338.9, "r²SCAN": 315.5, "PBEsol": 317.9, "LDA": 341.8, "HSE06": 301.6}, {"member": "Hf₀.₇₅Zr₀.₂₅O₂ (ordered, with one Zr in each 12-atom cell)", "note": "In r²SCAN+rVV10: The cell's two walls aren't alike, so the energy rests on their mean, while the step is one's.", "r²SCAN+rVV10": 373.1, "r²SCAN": 347.8, "PBEsol": 347.3, "LDA": 374.4, "HSE06": 329.6}, {"member": "ZrO₂", "r²SCAN+rVV10": 277.3, "r²SCAN": 256.5, "PBEsol": 264.5, "LDA": 282.7, "HSE06": 248.6}, {"member": "Zr₀.₇₅Hf₀.₂₅O₂ (ordered, with one Hf in each 12-atom cell)", "note": "In r²SCAN+rVV10: The cell's two walls aren't alike, so the energy rests on their mean, while the step is one's.", "r²SCAN+rVV10": 309.8, "r²SCAN": 287.5, "PBEsol": 292.6, "LDA": 313.5, "HSE06": 276.3}], "agreement": {"margin": 2.0, "all methods": {"on_each_member's_sign": {"agree": 7, "disagree": 0}, "on_each_pair's_order": {"agree": 20, "disagree": 0, "too_close_to_tell": 1}}, "r²SCAN against r²SCAN+rVV10": {"on_each_member's_sign": {"agree": 7, "disagree": 0}, "on_each_pair's_order": {"agree": 21, "disagree": 0}, "mean_difference": -23.8, "mean_absolute_difference_as_percent_of_the_mean_size": 7.0, "mean_absolute_difference_in_changes_between_members_as_percent_of_their_mean_size": 4.8}, "PBEsol against r²SCAN+rVV10": {"on_each_member's_sign": {"agree": 7, "disagree": 0}, "on_each_pair's_order": {"agree": 20, "disagree": 0, "too_close_to_tell": 1}, "mean_difference": -21.4, "mean_absolute_difference_as_percent_of_the_mean_size": 6.3, "mean_absolute_difference_in_changes_between_members_as_percent_of_their_mean_size": 13.8}, "LDA against r²SCAN+rVV10": {"on_each_member's_sign": {"agree": 7, "disagree": 0}, "on_each_pair's_order": {"agree": 21, "disagree": 0}, "mean_difference": 2.64, "mean_absolute_difference_as_percent_of_the_mean_size": 0.8, "mean_absolute_difference_in_changes_between_members_as_percent_of_their_mean_size": 4.0}, "HSE06 against r²SCAN+rVV10": {"on_each_member's_sign": {"agree": 7, "disagree": 0}, "on_each_pair's_order": {"agree": 20, "disagree": 0, "too_close_to_tell": 1}, "mean_difference": -38.5, "mean_absolute_difference_as_percent_of_the_mean_size": 11.3, "mean_absolute_difference_in_changes_between_members_as_percent_of_their_mean_size": 16.4}}}, {"quantity": "the barrier to one step of the whole wall, in mJ/m²", "methods_and_checks": ["Plane-wave PAW DFT at 0 K in the DFT code. r²SCAN+rVV10, r²SCAN and PBEsol each have their own structures, and the LDA and HSE06 are single points on the first's, scaled to their own lattices. These barriers are for a periodic cell, and none has been checked against a measurement. In AlN eight defects' effects on one changed by 100% of their mean size, on average, in a cell of twice the area."], "members": [{"member": "HfO₂", "r²SCAN+rVV10": 82.0, "r²SCAN": 50.0, "PBEsol": 78.8, "LDA": 130.1, "HSE06": 33.6}, {"member": "Hf₀.₅Zr₀.₅O₂ (ordered, in planes that alternate along a)", "r²SCAN+rVV10": 90.6, "r²SCAN": 69.7, "PBEsol": 90.2, "LDA": 95.9, "HSE06": 81.2}, {"member": "Hf₀.₅Zr₀.₅O₂ (ordered, in planes that alternate along b)", "note": "In r²SCAN+rVV10: The cell's two walls aren't alike, so the energy rests on their mean, while the step is one's.", "r²SCAN+rVV10": 74.5, "r²SCAN": 58.6, "PBEsol": 78.3, "LDA": 96.3, "HSE06": 60.9}, {"member": "Hf₀.₅Zr₀.₅O₂ (ordered, in planes that alternate along c)", "r²SCAN+rVV10": 94.2, "r²SCAN": 71.4, "PBEsol": 94.1, "LDA": 97.0, "HSE06": 87.5}, {"member": "Hf₀.₇₅Zr₀.₂₅O₂ (ordered, with one Zr in each 12-atom cell)", "note": "In r²SCAN+rVV10: The cell's two walls aren't alike, so the energy rests on their mean, while the step is one's.", "r²SCAN+rVV10": 96.3, "r²SCAN": 62.0, "PBEsol": 94.7, "LDA": 143.7, "HSE06": 48.2}, {"member": "ZrO₂", "r²SCAN+rVV10": 48.1, "r²SCAN": 51.0, "PBEsol": 51.6, "LDA": 43.1, "HSE06": 54.0}, {"member": "Zr₀.₇₅Hf₀.₂₅O₂ (ordered, with one Hf in each 12-atom cell)", "note": "In r²SCAN+rVV10: The cell's two walls aren't alike, so the energy rests on their mean, while the step is one's.", "r²SCAN+rVV10": 68.3, "r²SCAN": 64.3, "PBEsol": 70.1, "LDA": 63.9, "HSE06": 71.0}], "agreement": {"margin": 2.0, "all methods": {"on_each_member's_sign": {"agree": 7, "disagree": 0}, "on_each_pair's_order": {"agree": 7, "disagree": 11, "too_close_to_tell": 3}}, "r²SCAN against r²SCAN+rVV10": {"on_each_member's_sign": {"agree": 7, "disagree": 0}, "on_each_pair's_order": {"agree": 13, "disagree": 6, "too_close_to_tell": 2}, "mean_difference": -18.1, "mean_absolute_difference_as_percent_of_the_mean_size": 24.0, "mean_absolute_difference_in_changes_between_members_as_percent_of_their_mean_size": 82.1}, "PBEsol against r²SCAN+rVV10": {"on_each_member's_sign": {"agree": 7, "disagree": 0}, "on_each_pair's_order": {"agree": 19, "disagree": 0, "too_close_to_tell": 2}, "mean_difference": 0.543, "mean_absolute_difference_as_percent_of_the_mean_size": 2.6, "mean_absolute_difference_in_changes_between_members_as_percent_of_their_mean_size": 15.7}, "LDA against r²SCAN+rVV10": {"on_each_member's_sign": {"agree": 7, "disagree": 0}, "on_each_pair's_order": {"agree": 16, "disagree": 2, "too_close_to_tell": 3}, "mean_difference": 16.6, "mean_absolute_difference_as_percent_of_the_mean_size": 24.3, "mean_absolute_difference_in_changes_between_members_as_percent_of_their_mean_size": 132.7}, "HSE06 against r²SCAN+rVV10": {"on_each_member's_sign": {"agree": 7, "disagree": 0}, "on_each_pair's_order": {"agree": 12, "disagree": 9}, "mean_difference": -16.8, "mean_absolute_difference_as_percent_of_the_mean_size": 24.3, "mean_absolute_difference_in_changes_between_members_as_percent_of_their_mean_size": 127.7}}}]}